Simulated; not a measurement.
{"property": "local vibrational modes of a defect", "host": "Hf₀.₅Zr₀.₅O₂ in hafnia's polar orthorhombic form, with Hf and Zr in alternate (001) planes", "formula": "HfZrO4", "defect": "N on a site of O paired with Sr on a site of Hf", "symbol": "N_O–Sr_Hf", "charge": "+2", "space_group_of_the_host": "Pc", "series": ["Local modes of N on a site of O paired with another defect, in Hf₀.₅Zr₀.₅O₂ in hafnia's polar orthorhombic form, with Hf and Zr in alternate (001) planes", "Local modes of N_O–Sr_Hf in Hf₀.₅Zr₀.₅O₂ in hafnia's polar orthorhombic form, with Hf and Zr in alternate (001) planes, by charge", "Local modes of N_O–Sr_Hf(+2) across hosts"], "method": "Every value is calculated by DFT, and not measured, in the plane-wave PAW program VASP 6.6.1, and is in the meta-GGA r²SCAN unless it's under another method's name. The cell has 96 sites, on the lattice of r²SCAN in our DFT code, with one mean-value k-point, a cutoff of 500 eV and the PAW files Hf_sv_GW, N_GW_new, O_GW_new, Sr_sv_GW and Zr_sv_GW. Its charge has a uniform background, and its forces no correction for that. Each run began with a rough one in PBEsol, from neutral atoms, whose mismatch in charge can set off a BRMIX warning there. The form and spin that it starts from were the lowest at this charge in HSE06, in a search of many sites, shapes and spins in our DFT code, on an earlier build, in which this charge is stable for some Fermi levels. That leaves out states whose carrier spreads into the host's bands. Such a search misses a lower form in about 4% of cases. r²SCAN relaxed that start, and moved the light atom (N#1) by ±0.02 Å along three axes. The other force constants began as the perfect supercell's in r²SCAN, with guessed springs for new bonds. Those that a local mode needs were then calculated, by further moves along it, until at least 95% of it lay along calculated moves. That analysis is by our own code. To compare methods, the screened hybrid HSE06 and the GGAs PBEsol and RPBE were each set to relax the defect in that cell, and to move it there along the highest of those modes, up to three (only the highest of a degenerate set), allowing for a small change in their shape. All keep that one lattice. Each method's own would change its values. There is no dispersion term, spin–orbit coupling, temperature or zero-point expansion of the lattice.", "lab_check": "For modes of heavier atoms, r²SCAN passed a check against 45 measured lines in semiconductors, with none in an oxide. It found no mode for one. Its harmonic values of the rest were 2.0% off on average and 9% at worst, and its changes between defects in one host were 8% off, with the right sign in 269 of the 270 that were over 3%. HSE06 was about 2% off, and PBEsol and RPBE 3 to 4% too low. Over both H and heavier atoms, 45 isotope shifts were 4.6% off. Most of the measured lines were read in abstracts, reviews and tables, and no mode in a gap of the host's bands was among them.", "known_error": "In 95 defects in oxides, nitrides and other crystals with wide gaps, a cell of about twice this size changed local modes by 0.5% on average and 2.6% at most, but for one that relaxed otherwise. A 2×2×2 k-mesh changed those of about 120 defects by 0.2% on average and 3% at most. Harder PAW files at 950 eV changed 115 defects' modes by 0.5% on average and 7% at most. Moving every atom changed three defects' by at most 0.2%. A mode near a band's edge can count as local in one cell and not in another, and one can be missed if it's weakly localised, above all in a gap, or if it lies mostly on a displaced neighbour. Under 1,000 cm⁻¹ HSE06's values, which come from its forces, are now and then rough. ", "definitions": "A local mode here lies outside the perfect crystal's phonon bands (over 1% above their top, or in a gap and 2.5% clear of them), and has at least 30% of its kinetic energy on the light atoms and their neighbours. The defect's other atoms may have modes of their own, which are given apart, and only where they were calculated and lie over 2% above the bands. The point group is that of the atoms within about 3 Å of the defect, to 0.05 Å. Modes that it makes degenerate are given as one, at their mean, since the cell's shape and its k-points can split them, and can lower the point group too. Wavenumbers are harmonic unless they're called anharmonic, and are for each element's commonest isotope. Whether a mode shows in infrared absorption or Raman scattering isn't calculated. A light atom's force constants and own wavenumbers are with every other atom held, along its three principal axes, and aren't lines of a spectrum. Its quartiles are those of the wavenumbers among which its kinetic energy along that axis is shared once all atoms move. Inside the host's bands these are rough, since they rest mostly on the perfect crystal's force constants, and are no sharp lines. A small v is a vacancy.", "structure_in_r²SCAN": {"shape": "One N lies between the sites, with 2 O at 1.34 to 1.36 Å, 1 Zr at 2.25 Å, 1 Sr at 2.51 Å and 1 Hf at 2.63 Å. One Sr lies on a 7-fold site of Hf, with 7 O at 2.26 to 2.76 Å and 1 N at 2.51 Å. A 3-fold site of O is empty, 1.67 Å from the N and 1.87 Å from the Sr. Those two atoms are 2.51 Å apart.", "point_group": "C1", "atoms_Å": {"N#1": "0.000 0.000 0.000", "O#2": "1.044 -0.824 0.150", "O#3": "0.437 1.278 -0.151", "Zr#4": "-1.113 0.492 -1.890", "Sr#5": "-0.904 -2.103 1.030", "Hf#6": "2.254 0.640 1.196"}, "largest_force_left_eV/Å": 0.006}, "electrons_in_r²SCAN": {"net_spin_μB": 1, "moments_in_the_atoms'_spheres_μB": {"N#1": 0.45, "O#2": 0.14, "O#3": 0.15}, "least_gap_within_one_spin_at_the_k_point_eV": 1.84, "energies_of_other_net_spins_above_it_unrelaxed_eV": {"3 μB": 4.56}}, "top_of_the_host's_phonon_bands_in_r²SCAN": "784 cm⁻¹, from the force constants of a perfect cell of 144 sites. Those lack the long-range field of the longest longitudinal optical waves, which may lie higher, or in a gap. Without that field a gap among the optical bands can also close, and a mode in it then isn't listed.", "local_modes": [{"r²SCAN_wavenumber_cm⁻¹": 1141, "degeneracy": 1, "lies": "46% above the host's phonon bands", "shares_of_its_kinetic_energy": {"N#1": 0.59, "O#2": 0.26, "O#3": 0.15}, "moves_for_a_longest_of_1": {"N#1": "-0.98 -0.12 -0.12", "O#2": "0.55 -0.27 0.07", "O#3": "0.27 0.40 -0.05"}, "changes_of_bonds_with_those_moves": {"N#1–O#2": 1.31, "N#1–O#3": 0.88, "N#1–Zr#4": -0.58, "N#1–Sr#5": -0.41, "N#1–Hf#6": 0.94}, "isotopes_in_r²SCAN": [{"change": "¹⁵N in place of ¹⁴N at N#1", "wavenumber_cm⁻¹": 1119, "shift_cm⁻¹": -22.3}], "by_method_cm⁻¹": {"r²SCAN": 1141, "HSE06": 1221, "PBEsol": 1125, "RPBE": 1096}, "methods'_range_as_%_of_their_mean": 10.9}, {"r²SCAN_wavenumber_cm⁻¹": 995, "degeneracy": 1, "lies": "27% above the host's phonon bands", "motion": "N#1 moves to and fro between O#2 and O#3, lengthening one distance as it shortens the other: an asymmetric stretch.", "shares_of_its_kinetic_energy": {"N#1": 0.61, "O#3": 0.22, "O#2": 0.13}, "moves_for_a_longest_of_1": {"N#1": "0.12 -0.98 0.16", "O#2": "-0.29 0.32 -0.02", "O#3": "0.23 0.51 -0.04"}, "changes_of_bonds_with_those_moves": {"N#1–O#2": -1.14, "N#1–O#3": 1.46, "N#1–Zr#4": 0.43, "N#1–Sr#5": -0.86}, "isotopes_in_r²SCAN": [{"change": "¹⁵N in place of ¹⁴N at N#1", "wavenumber_cm⁻¹": 975, "shift_cm⁻¹": -20.4}], "by_method_cm⁻¹": {"r²SCAN": 995, "HSE06": 1097, "PBEsol": 998, "RPBE": 970}, "methods'_range_as_%_of_their_mean": 12.6}], "light_atoms_in_r²SCAN": [{"atom": "N#1", "neighbours_Å": {"O#2": 1.339, "O#3": 1.359, "Zr#4": 2.248, "Sr#5": 2.51, "Hf#6": 2.631}, "principal_axes": [{"axis": "-0.98 -0.11 -0.16", "force_constant_eV/Å²": 43.9, "own_wavenumber_cm⁻¹": 923, "quartiles_cm⁻¹": [450, 1140, 1140]}, {"axis": "0.08 -0.98 0.15", "force_constant_eV/Å²": 33.4, "own_wavenumber_cm⁻¹": 806, "quartiles_cm⁻¹": [310, 1000, 1000]}, {"axis": "-0.18 0.14 0.97", "force_constant_eV/Å²": 6.61, "own_wavenumber_cm⁻¹": 358, "quartiles_cm⁻¹": [230, 380, 420]}]}], "bonds_by_method_Å": {"mean from N#1 to O#2 and O#3": {"r²SCAN": 1.349, "HSE06": 1.33, "PBEsol": 1.348, "RPBE": 1.36}}, "host_crystal": {"primitive_cell_Å": ["0.0000 5.0511 0.0000", "-0.0077 0.0000 5.0781", "5.2654 0.0000 -0.0080"], "supercell_matrices": {"96 sites": [[0, 0, 2], [1, 2, 0], [-2, 0, 1]]}}, "run_times": ["r²SCAN relaxation, force constants and local modes, in VASP, in the small cell (96 atoms): 7,971 s on 16 vCPUs (AMD EPYC).", "HSE06 relaxation and displacements, in VASP, in the small cell (96 atoms): 26,979 s on 32 vCPUs (AMD EPYC).", "PBEsol relaxation and displacements, in VASP, in the small cell (96 atoms): 2,207 s on 16 vCPUs (Intel Xeon).", "RPBE relaxation and displacements, in VASP, in the small cell (96 atoms): 1,987 s on 16 vCPUs (AMD EPYC).", "r²SCAN single point at another spin, in VASP, in the small cell (96 atoms): 630 s on 16 vCPUs (AMD EPYC)."]}